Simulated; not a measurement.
{"formula": "Li4MnSi2S7", "space_group": "Cc", "property": "magnetic ground state among collinear orders", "method": {"name": "r²SCAN", "program": "dft", "known_error": "On insulators without a U in our tests, it told rightly whether a magnet has a net moment or is an antiferromagnet in 124 of 135, missed measured ordered moments by 0.4 μB on average, and gave an order to 9 of 22 that really have none. Its competing phases and elements may have used any of our builds. Put on one zero, their energies agreed within 0.13 meV per atom in nine of ten, but about one magnetic run in fifty ended in another state."}, "notes": ["The moments are spins alone, and a site's is that within a sphere whose radius is about 0.4 of its atom's shortest bond."], "caution": "Some of these results are doubtful; see the notes after them.", "structure": {"cell": {"a": 16.667, "b": 6.625, "c": 10.089, "beta": 94.86}, "sites": [["Li", "4a", 0, 0.1421, 0], ["Li", "4a", 0.0665, 0.3259, 0.3437], ["Li", "4a", 0.207, 0.3158, 0.0629], ["Li", "4a", 0.2767, 0.1679, 0.4267], ["Mn", "4a", 0.4263, 0.1784, 0.1496], ["Si", "4a", 0.1373, 0.1687, 0.7236], ["Si", "4a", 0.3485, 0.3243, 0.7869], ["S", "4a", 0.0459, 0.1962, 0.5627], ["S", "4a", 0.1016, 0.3269, 0.8881], ["S", "4a", 0.1701, 0.1334, 0.2542], ["S", "4a", 0.2411, 0.3267, 0.6436], ["S", "4a", 0.3224, 0.1765, 0.9637], ["S", "4a", 0.3808, 0.3725, 0.3326], ["S", "4a", 0.4425, 0.1813, 0.6934]], "relaxed_in": "r²SCAN", "starting_structure": "a guess, made by putting other elements into another crystal's structure, and relaxing or resizing it with learned potentials"}, "values": {"magnetic_order": "antiferromagnetic", "kind_of_order_is_decided_in_this_method": true, "net_moment_μB_per_formula_unit": 0.0, "site_moments_μB": {"Mn": [4.21, -4.21]}, "list_of_orders": [{"order": "the ground state's order (spins opposed in none of the Mn–Mn pairs at 5.57 Å, all at 6.60 Å and half at 8.97 Å)", "energy_meV_per_magnetic_atom": -3.2}, {"order": "spins opposed in all of the Mn–Mn pairs at 5.57 Å, none at 6.60 Å and half at 8.97 Å", "energy_meV_per_magnetic_atom": -2.3}, {"order": "spins opposed in all of the Mn–Mn pairs at 5.57 Å, all at 6.60 Å and all at 8.97 Å", "energy_meV_per_magnetic_atom": -1.8}, {"order": "spins opposed in all of the Mn–Mn pairs at 5.57 Å, all at 6.60 Å and none at 8.97 Å", "energy_meV_per_magnetic_atom": -1.8}, {"order": "parallel spins", "energy_meV_per_magnetic_atom": 0}]}, "ground_state": {"method": "r²SCAN", "program": "dft", "energy_above_hull_meV_per_atom": 0}, "notes_on_the_results": {"notes": ["By their coarse meshes of k-points, the list's energies can be several meV off.", "Spins are parallel out to 5.57 Å, and opposed in all of the Mn–Mn pairs at 6.60 Å and in all at 6.62 Å. The spins form (110) layers 2.2 to 4.0 Å apart, two up and two down.", "This is the lowest state found from eight collinear starts. The list's distances and energies, per Mn, are from rougher runs with fewer k-points, on the structure relaxed from parallel spins. With the full k-points, and relaxed only where that promised a gain, this state lies 3.2 meV per Mn below parallel spins. Relaxing this order promised next to no gain, so its structure is the one to which the parallel start relaxed. The list leaves out further states, from −1.2 up.", "Without a U, the gap in r²SCAN of a compound with moments on an open d shell can be several times too narrow."]}}